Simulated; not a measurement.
{"reaction": "PtF6 + CH3OH → Pt(CH3O)F5 + HF", "what": "Protolysis in the gas: the CH3O of CH3OH takes the place of F on Pt, and that leaves with its H.", "about": "One reaction of two uncharged molecules in the gas. The first is a precursor for atomic layer or chemical vapour deposition, a fragment of one or the product of its earlier exchanges, and the other a co-reactant, etchant, by-product or radical that it may meet. Such reactions run where doses overlap, and are only analogues of those on a surface. The reaction was listed by rule, so the same pair may react faster in another way, and its molecules may never have been made. Each is taken as a monomer, though some, such as BH3 and many of Al's, dimerise. Formulas show which atoms are joined, and no multiple bonds.", "method": {"program": "PySCF 2.15.1, in Gaussian basis sets with density fitting. Elements beyond Kr have scalar-relativistic core potentials, and lighter ones no relativity.", "search": "The learned potential OrbMol-v2 searched each molecule's shapes, conformers and spins. It sought the path from random guesses with the bonds half made, and by drawing the free molecules together, and followed each saddle down on both sides. Isomers of one complex are taken to interconvert freely.", "structures": "The lowest few forms of each molecule and the lowest path's saddles were relaxed in ωB97X-D3(BJ), in def2-TZVP with def2-SVP on C and H. So were that path's intermediates, and the reactants' complex and the deepest one where the potential binds them by over 34 kJ/mol, in one whole spin. That functional also gave the harmonic vibrations (by finite differences), the dipoles, the Mayer bond orders and the Hirshfeld charges, whose free atoms are spherical, spin-restricted Hartree–Fock ones.", "energies": "Single points on those structures in def2-TZVPD, with no counterpoise correction. ωB97M-V is the main method, and each molecule has the spin that is lowest in it. Open shells are unrestricted, and so is a singlet saddle, pair's complex or molecule with a partly filled d shell, where ωB97X-D3(BJ) finds that lower. Those states were tested for stability only in that functional, from which the others start. The d⁰ molecules of Cr, Ru and Os were tested too, unless a doubt says otherwise, but are taken as open shells only where all four functionals prefer that by 8 kJ/mol or more, since exact exchange favours it. Other singlet molecules are restricted and untested. r²SCAN has no exact exchange, and usually puts barriers too low. Spin–orbit coupling is left out, but for the levels of free O, OH and halogen atoms, which are from separate first-order PBE0 runs in our DFT code.", "CCSD(T)": "On restricted Hartree–Fock orbitals with a frozen core, in def2-TZVPP, plus MP2's change on going to def2-QZVPP. It isn't extrapolated to a complete basis. Transition metals' outer s and p shells, and the d shells of Ga to Br and In to I, are correlated in these valence bases with no counterpoise correction, which overbinds their saddles and complexes (by up to 26 kJ/mol, or 39%, in a few tests in MP2).", "thermal_terms": "Ideal gases at 1 bar, of rigid rotors with unscaled harmonic vibrations, each in one conformer. The entropy of modes under about 100 cm⁻¹ is damped by Grimme's formula. All the methods share these terms.", "rates": "Transition-state theory from the free reactants over each saddle, with Eckart's tunnelling. That is in series with their meeting, as hard spheres 5 Å across, and with the products' parting, by detailed balance with such a meeting (or for a single product, with its falling apart at kT/h). They're forward rates, in the limit of high pressure, with any complex in a steady state. An error of 10 kJ/mol changes one eightfold at 300 °C. The shared entropies' error can be tenfold too, and isn't in the spread."}, "known_errors": ["Against measurements on small molecules, ωB97M-V missed three of our five marks. Its reaction enthalpies are off by 7 kJ/mol on average (8%) in 27 cases with no transition metal, which passed, and by 20 (24%) in 14 with one, which missed. Its 16 rates of abstraction are off threefold on average, which passed. Its 12 other rates are off twentyfold, and their changes between like cases by 106%, which missed. The worst are its only two of transition metals: Ti(NMe2)4 with NH3 is ten million times too slow, for no known reason, and Fe(CO)4 with H2, which changes spin, 20,000 times too fast. Its 20 activation energies are off by 7 kJ/mol (42%), which missed. In that order CCSD(T), which lacks that Ti case, is off by 6%, 16%, elevenfold, eightfold and 21%. Four more cases have no calculated rate. Nearly all the rates are of silanes and germanes, and none is of Mo, W, Ru, Rh or Ir, nor of an exchange between centres, a silylation, an addition to an oxo or a transfer of O.", "In 47 random cases with a rate, most of them small, a separate search from other random starts gave one over ten times higher in 1 (2%), by 300,000 times, and over ten times lower in 2.", "DFT refines only the potential's lowest saddle for a stage, unless that fails. "], "molecules": {"PtF6": {"spin": "triplet", "other_spins_over_it_kJ_mol": {"singlet, as one determinant that mixes spins (⟨S²⟩ is 1.00 in ωB97M-V), so the pure spin's gap can be twice this": {"ωB97M-V": 18.5, "PW6B95-D3(BJ)": 15.6, "PBE0-D3(BJ)": 16.4, "r²SCAN-D4": 15.9}}, "reacting_bonds": ["Pt–F 1.82 Å, order 0.93"], "charges_e": ["Pt +1.05"], "dipole_D": 0.0, "symmetry_number": 24}, "CH3OH": {"spin": "singlet", "reacting_bonds": ["H–O 0.96 Å, order 0.98"], "dipole_D": 1.78, "symmetry_number": 1}, "Pt(CH3O)F5": {"spin": "triplet", "other_spins_over_it_kJ_mol": {"singlet, as one determinant that mixes spins (⟨S²⟩ is 1.01 in ωB97M-V), so the pure spin's gap can be twice this": {"ωB97M-V": 2.7, "PW6B95-D3(BJ)": 4.2, "PBE0-D3(BJ)": 4.8, "r²SCAN-D4": 8.6}}, "reacting_bonds": ["Pt–O 1.99 Å, order 0.63"], "charges_e": ["Pt +0.91"], "dipole_D": 7.03, "symmetry_number": 1}, "HF": {"spin": "singlet", "reacting_bonds": ["H–F 0.93 Å, order 0.97"], "dipole_D": 1.9, "symmetry_number": 1}}, "reaction_enthalpy_at_298_K_kJ_mol": {"ωB97M-V": -162.6, "PW6B95-D3(BJ)": -152.0, "PBE0-D3(BJ)": -144.6, "r²SCAN-D4": -124.3, "CCSD(T)": -154.9, "range": "38.3 kJ/mol, 26% of their mean size", "signs": "agree"}, "of_which_zero_point_kJ_mol": -12.2, "reaction_entropy_at_298_K_J_mol_K": 3.3, "ωB97M-V_reaction_free_energy_at_1_bar_kJ_mol": {"100 °C": -163.7, "200 °C": -164.1, "300 °C": -164.9, "400 °C": -165.8}, "paths": [{"whole_spin": "triplet", "tries": 192, "path": "The lowest found. A lower one may exist.", "stages": [{"saddle_between": "the reactants' complex and an intermediate that of the reacting bonds has only the old Pt–F and the new H–F, by descents in DFT", "imaginary_mode_cm-1": "24i", "enthalpy_over_the_free_reactants_at_298_K_kJ_mol": {"ωB97M-V": -65.8, "PW6B95-D3(BJ)": -53.2, "PBE0-D3(BJ)": -41.1, "r²SCAN-D4": -14.9, "range": "50.9 kJ/mol, 116% of their mean size", "signs": "agree"}, "of_which_zero_point_kJ_mol": -12.1, "entropy_at_298_K_J_mol_K": -94.3, "parting": ["Pt–F 2.14 Å, order 0.30", "H–O 6.07 Å, order 0.00"], "forming": ["Pt–O 5.14 Å, order 0.00", "H–F 0.95 Å, order 0.89"], "charge_on_the_first_reactants_atoms_e": -0.23, "spin_on_them": 1.0, "structure_Å": "Pt 0.00 0.00 0.00; F 1.06 -1.45 0.44; F 1.64 1.25 -0.59; F 0.15 0.67 1.73; F -0.98 1.53 -0.47; F -0.14 -0.59 -1.76; F -1.49 -0.98 0.49; C -3.23 1.23 2.27; H -2.31 0.72 2.65; H -4.05 0.49 2.34; H -3.02 1.51 1.22; O -3.40 2.31 3.09; H 1.23 2.07 -0.83"}, {"saddle_between": "an intermediate that of the reacting bonds has only the old Pt–F and the new H–F and the products' complex, by descents in DFT", "imaginary_mode_cm-1": "135i", "enthalpy_over_the_free_reactants_at_298_K_kJ_mol": {"ωB97M-V": -62.2, "PW6B95-D3(BJ)": -44.8, "PBE0-D3(BJ)": -28.7, "r²SCAN-D4": -1.6, "range": "60.6 kJ/mol, 177% of their mean size", "signs": "too near zero to tell"}, "of_which_zero_point_kJ_mol": -8.3, "entropy_at_298_K_J_mol_K": -117.4, "parting": ["Pt–F 2.39 Å, order 0.22", "H–O 3.34 Å, order 0.00"], "forming": ["Pt–O 2.77 Å, order 0.13", "H–F 0.95 Å, order 0.89"], "charge_on_the_first_reactants_atoms_e": -0.27, "spin_on_them": 0.99, "structure_Å": "Pt 0.00 0.00 0.00; F 0.65 -1.25 1.21; F -1.74 -0.59 0.28; F 0.22 -1.30 -1.31; F 1.73 0.65 -0.22; F -1.21 1.92 -0.75; F -0.25 1.27 1.38; C 1.45 0.77 -3.14; H 1.42 0.72 -4.24; H 2.02 1.68 -2.85; H 1.98 -0.08 -2.68; O 0.20 0.95 -2.59; H -1.23 2.23 0.14"}], "lowest_complexes_found": [{"what": "the products' complex", "enthalpy_over_the_free_reactants_at_298_K_kJ_mol": {"ωB97M-V": -190.8, "PW6B95-D3(BJ)": -176.5, "PBE0-D3(BJ)": -168.8, "r²SCAN-D4": -146.9, "range": "43.9 kJ/mol, 26% of their mean size", "signs": "agree"}, "entropy_at_298_K_J_mol_K": -115.3, "parting": ["Pt–F 3.55 Å, order 0.04", "H–O 2.82 Å, order 0.00"], "forming": ["Pt–O 2.00 Å, order 0.60", "H–F 0.94 Å, order 0.91"], "charge_on_the_first_reactants_atoms_e": -0.43, "spin_on_them": 1.07}, {"what": "the reactants' complex", "enthalpy_over_the_free_reactants_at_298_K_kJ_mol": {"ωB97M-V": -166.1, "PW6B95-D3(BJ)": -142.5, "PBE0-D3(BJ)": -138.5, "r²SCAN-D4": -100.4, "range": "65.7 kJ/mol, 48% of their mean size", "signs": "agree"}, "entropy_at_298_K_J_mol_K": -126.8, "parting": ["Pt–F 2.04 Å, order 0.41", "H–O 1.26 Å, order 0.45"], "forming": ["Pt–O 3.70 Å, order 0.00", "H–F 1.11 Å, order 0.56"], "charge_on_the_first_reactants_atoms_e": -0.44, "spin_on_them": 1.0}, {"what": "an intermediate that of the reacting bonds has only the old Pt–F and the new H–F", "enthalpy_over_the_free_reactants_at_298_K_kJ_mol": {"ωB97M-V": -63.6, "PW6B95-D3(BJ)": -51.6, "PBE0-D3(BJ)": -39.4, "r²SCAN-D4": -13.8, "range": "49.8 kJ/mol, 118% of their mean size", "signs": "agree"}, "entropy_at_298_K_J_mol_K": -78.7, "parting": ["Pt–F 2.14 Å, order 0.30", "H–O 6.44 Å, order 0.00"], "forming": ["Pt–O 5.31 Å, order 0.00", "H–F 0.95 Å, order 0.89"], "charge_on_the_first_reactants_atoms_e": -0.23, "spin_on_them": 1.0}]}], "rates": {"°C": [100, 200, 300, 400], "log10_rate_constant_cm3_per_molecule_and_s": {"ωB97M-V": [-9.4, -9.3, -9.3, -9.3], "PW6B95-D3(BJ)": [-9.4, -9.3, -9.3, -9.4], "PBE0-D3(BJ)": [-9.5, -9.6, -9.9, -10.1], "r²SCAN-D4": [-12.4, -12.3, -12.2, -12.1], "range": [3.0, 3.0, 2.9, 2.8]}, "ωB97M-V_log10_chance_per_collision": [0.0, 0.0, 0.0, 0.0], "ωB97M-V_limited_at_300_°C_by": "the reactants' meeting, so this is only a ceiling, and the need to line up can make the real rate far lower", "ωB97M-V_tunnelling_factor_at_the_highest_saddle": [1.0, 1.0, 1.0, 1.0]}, "doubts": ["An open 5d shell has strong spin–orbit coupling, which is left out, and can move these energies by tens of kJ/mol.", "Some of these results are doubtful; see the notes after them."], "notes_on_the_results": {"doubts": ["In ωB97X-D3(BJ) Pt(CH3O)F5 has a singlet form at least 290 kJ/mol lower, in which one C–H bond has parted and a new H–F bond has formed, so it may not last.", "Its highest saddle lies below the free reactants in electronic energy, where transition-state theory overstates the rate. No barrier was sought on the way into the complex before it."]}, "run_times": ["search over shapes, conformers and spins, with the learned potential OrbMol-v2, 4 runs (2 to 11 atoms): 12 to 102 s each on 4 vCPUs (AMD EPYC, Intel Xeon).", "ωB97X-D3(BJ) relaxations and vibrations, and single points in four functionals, in PySCF (7 atoms): 4,288 s on 16 vCPUs (AMD EPYC).", "ωB97X-D3(BJ) relaxations and vibrations, and single points in four functionals, in PySCF, 2 runs (2 to 6 atoms): 10 to 31 s each on 4 vCPUs (AMD EPYC).", "ωB97X-D3(BJ) relaxations and vibrations, and single points in four functionals, in PySCF (11 atoms): 3,696 s on 8 vCPUs (AMD EPYC).", "search for a reaction's path, with the learned potential OrbMol-v2, 2 runs (13 atoms): 396 to 690 s each on 16 vCPUs (AMD EPYC).", "ωB97X-D3(BJ) saddle search and vibrations, and single points in four functionals, in PySCF, 2 runs (13 atoms): 6,251 to 9,577 s each on 8 vCPUs (AMD EPYC).", "ωB97X-D3(BJ) relaxation of a complex, its vibrations, and single points in four functionals, in PySCF, 3 runs (13 atoms): 2,488 to 3,935 s each on 8 vCPUs (AMD EPYC, Intel Xeon).", "CCSD(T) in a triple-zeta basis, and MP2 in that and a quadruple-zeta one, in PySCF (7 atoms): 3,444 s on 16 vCPUs (AMD EPYC).", "CCSD(T) in a triple-zeta basis, and MP2 in that and a quadruple-zeta one, in PySCF, 2 runs (2 to 6 atoms): 4 to 21 s each on 4 vCPUs (AMD EPYC).", "CCSD(T) in a triple-zeta basis, and MP2 in that and a quadruple-zeta one, in PySCF (11 atoms): 13,021 s on 32 vCPUs (AMD EPYC)."]}